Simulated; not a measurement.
{"series": "Paramagnetic defects on a site of O in α-Al₂O₃, at the charge -1", "what_changes": "what is there (a small v is a vacancy)", "about": "These values are gathered from the members' own records, and the series may have further members that aren't given here. A pair of members is compared in the methods that have both. The methods disagree on it if two put it in opposite orders, each by more than any stated margin, and it's otherwise too close to tell if one is within that margin. Signs are counted likewise. A percentage is null where the mean size is within the margin. Agreement between methods doesn't show that they're right.", "quantities": [{"quantity": "the principal hyperfine coupling of ²⁷Al, for the shell and along the axis where it's largest in HSE06, in MHz", "methods_and_checks": ["These are calculated by DFT in VASP, in HSE06, a dielectric-dependent PBE0, r²SCAN and PBEsol, all at HSE06's static structure, with no spin–orbit coupling. Even in the hybrids, a small isotropic part can be off by tens of per cent or more for that reason, as each record's tests on radicals show. Each cell has one k-point. For the same spin density a coupling goes as 1/S. Against measured couplings, HSE06's median error in size was 7% for nuclei other than transition-metal guests' own, which passed our check, and 39% for those, which missed it: d³ and d⁵ ions were too small, and the d⁷ and d⁸ ions of Co, Ni and Cu too large."], "members": [{"member": "C_O, S = 1/2", "HSE06": 71.0, "DD-PBE0": 71.5, "r²SCAN": 65.1, "PBEsol": 69.4}, {"member": "v_O, S = 1/2", "note": "never the lowest charge", "HSE06": 773.0, "DD-PBE0": 775.0, "r²SCAN": 759.0, "PBEsol": 757.0}], "agreement": {"margin": 1.0, "all methods": {"on_each_member's_sign": {"agree": 2, "disagree": 0}, "on_each_pair's_order": {"agree": 1, "disagree": 0}}, "DD-PBE0 against HSE06": {"on_each_member's_sign": {"agree": 2, "disagree": 0}, "on_each_pair's_order": {"agree": 1, "disagree": 0}, "mean_difference": 1.25, "mean_absolute_difference_as_percent_of_the_mean_size": 0.3, "mean_absolute_difference_in_changes_between_members_as_percent_of_their_mean_size": 0.2}, "r²SCAN against HSE06": {"on_each_member's_sign": {"agree": 2, "disagree": 0}, "on_each_pair's_order": {"agree": 1, "disagree": 0}, "mean_difference": -9.95, "mean_absolute_difference_as_percent_of_the_mean_size": 2.4, "mean_absolute_difference_in_changes_between_members_as_percent_of_their_mean_size": 1.2}, "PBEsol against HSE06": {"on_each_member's_sign": {"agree": 2, "disagree": 0}, "on_each_pair's_order": {"agree": 1, "disagree": 0}, "mean_difference": -8.8, "mean_absolute_difference_as_percent_of_the_mean_size": 2.1, "mean_absolute_difference_in_changes_between_members_as_percent_of_their_mean_size": 2.1}}}, {"quantity": "the principal hyperfine coupling of ¹⁷O, for the shell and along the axis where it's largest in HSE06, in MHz", "methods_and_checks": ["These are calculated by DFT in VASP, in HSE06, a dielectric-dependent PBE0, r²SCAN and PBEsol, all at HSE06's static structure, with no spin–orbit coupling. Even in the hybrids, a small isotropic part can be off by tens of per cent or more for that reason, as each record's tests on radicals show. Each cell has one k-point. For the same spin density a coupling goes as 1/S. Against measured couplings, HSE06's median error in size was 7% for nuclei other than transition-metal guests' own, which passed our check, and 39% for those, which missed it: d³ and d⁵ ions were too small, and the d⁷ and d⁸ ions of Co, Ni and Cu too large."], "members": [{"member": "C_O, S = 1/2", "HSE06": -42.0, "DD-PBE0": -42.4, "r²SCAN": -44.9, "PBEsol": -41.1}, {"member": "v_O, S = 1/2", "note": "never the lowest charge", "HSE06": -110.0, "DD-PBE0": -111.0, "r²SCAN": -114.0, "PBEsol": -107.0}], "agreement": {"margin": 1.0, "all methods": {"on_each_member's_sign": {"agree": 2, "disagree": 0}, "on_each_pair's_order": {"agree": 1, "disagree": 0}}, "DD-PBE0 against HSE06": {"on_each_member's_sign": {"agree": 2, "disagree": 0}, "on_each_pair's_order": {"agree": 1, "disagree": 0}, "mean_difference": -0.7, "mean_absolute_difference_as_percent_of_the_mean_size": 0.9, "mean_absolute_difference_in_changes_between_members_as_percent_of_their_mean_size": 0.9}, "r²SCAN against HSE06": {"on_each_member's_sign": {"agree": 2, "disagree": 0}, "on_each_pair's_order": {"agree": 1, "disagree": 0}, "mean_difference": -3.45, "mean_absolute_difference_as_percent_of_the_mean_size": 4.5, "mean_absolute_difference_in_changes_between_members_as_percent_of_their_mean_size": 1.6}, "PBEsol against HSE06": {"on_each_member's_sign": {"agree": 2, "disagree": 0}, "on_each_pair's_order": {"agree": 1, "disagree": 0}, "mean_difference": 1.95, "mean_absolute_difference_as_percent_of_the_mean_size": 2.6, "mean_absolute_difference_in_changes_between_members_as_percent_of_their_mean_size": 3.1}}}]}